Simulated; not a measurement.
{"reaction": "Ni(EtCp)2 + F → Ni(cyclo[C(CH2CH2)CHCHCHCH])(EtCp) + HF", "what": "Abstraction in the gas: F takes H from C.", "abbreviations": {"EtCp": "ethylcyclopentadienyl, C7H9"}, "about": "One reaction of two uncharged molecules in the gas. The first is a precursor for atomic layer or chemical vapour deposition, a fragment of one or the product of its earlier exchanges, and the other a co-reactant, etchant, by-product or radical that it may meet. Such reactions run where doses overlap, and are only analogues of those on a surface. The reaction was listed by rule, so the same pair may react faster in another way, and its molecules may never have been made. Each is taken as a monomer, though some, such as BH3 and many of Al's, dimerise. Formulas show which atoms are joined, and no multiple bonds.", "method": {"program": "PySCF 2.15.1, in Gaussian basis sets with density fitting. Elements beyond Kr have scalar-relativistic core potentials, and lighter ones no relativity.", "search": "The learned potential OrbMol-v2 searched each molecule's shapes, conformers and spins. It sought the path from random guesses with the bonds half made, and by drawing the free molecules together, and followed each saddle down on both sides. Isomers of one complex are taken to interconvert freely.", "structures": "The lowest few forms of each molecule and the lowest path's saddles were relaxed in ωB97X-D3(BJ), in def2-TZVP with def2-SVP on C and H. So were that path's intermediates, and the reactants' complex and the deepest one where the potential binds them by over 34 kJ/mol, in one whole spin. That functional also gave the harmonic vibrations (by finite differences), the dipoles, the Mayer bond orders and the Hirshfeld charges, whose free atoms are spherical, spin-restricted Hartree–Fock ones.", "energies": "Single points on those structures in def2-TZVPD, with no counterpoise correction. ωB97M-V is the main method, and each molecule has the spin that is lowest in it. Open shells are unrestricted, and so is a singlet saddle, pair's complex or molecule with a partly filled d shell, where ωB97X-D3(BJ) finds that lower. Those states were tested for stability only in that functional, from which the others start. The d⁰ molecules of Cr, Ru and Os were tested too, unless a doubt says otherwise, but are taken as open shells only where all four functionals prefer that by 8 kJ/mol or more, since exact exchange favours it. Other singlet molecules are restricted and untested. r²SCAN has no exact exchange, and usually puts barriers too low. Spin–orbit coupling is left out, but for the levels of free O, OH and halogen atoms, which are from separate first-order PBE0 runs in our DFT code.", "thermal_terms": "Ideal gases at 1 bar, of rigid rotors with unscaled harmonic vibrations, each in one conformer. The entropy of modes under about 100 cm⁻¹ is damped by Grimme's formula. All the methods share these terms.", "rates": "Transition-state theory from the free reactants over each saddle, with Eckart's tunnelling. That is in series with their meeting, as hard spheres 5 Å across, and with the products' parting, by detailed balance with such a meeting (or for a single product, with its falling apart at kT/h). They're forward rates, in the limit of high pressure, with any complex in a steady state. An error of 10 kJ/mol changes one eightfold at 300 °C. The shared entropies' error can be tenfold too, and isn't in the spread."}, "known_errors": ["Against measurements on small molecules, ωB97M-V missed three of our five marks. Its reaction enthalpies are off by 7 kJ/mol on average (8%) in 27 cases with no transition metal, which passed, and by 20 (24%) in 14 with one, which missed. Its 16 rates of abstraction are off threefold on average, which passed. Its 12 other rates are off twentyfold, and their changes between like cases by 106%, which missed. The worst are its only two of transition metals: Ti(NMe2)4 with NH3 is ten million times too slow, for no known reason, and Fe(CO)4 with H2, which changes spin, 20,000 times too fast. Its 20 activation energies are off by 7 kJ/mol (42%), which missed. In that order CCSD(T), which lacks that Ti case, is off by 6%, 16%, elevenfold, eightfold and 21%. Four more cases have no calculated rate. Nearly all the rates are of silanes and germanes, and none is of Mo, W, Ru, Rh or Ir, nor of an exchange between centres, a silylation, an addition to an oxo or a transfer of O.", "In 47 random cases with a rate, most of them small, a separate search from other random starts gave one over ten times higher in 1 (2%), by 300,000 times, and over ten times lower in 2.", "DFT refines only the potential's lowest saddle for a stage, unless that fails. "], "molecules": {"Ni(EtCp)2": {"spin": "triplet", "other_spins_over_it_kJ_mol": {"singlet, as one determinant that mixes spins (⟨S²⟩ is 1.01 in ωB97M-V), so the pure spin's gap can be twice this": {"ωB97M-V": 42.8, "PW6B95-D3(BJ)": 38.4, "PBE0-D3(BJ)": 39.2, "r²SCAN-D4": 33.1}}, "reacting_bonds": ["C–H 1.10 Å, order 0.97"], "charges_e": ["Ni +0.22", "C -0.12"], "dipole_D": 0.49, "symmetry_number": 1}, "F": {"spin": "doublet", "dipole_D": 0.0, "symmetry_number": 1}, "Ni(cyclo[C(CH2CH2)CHCHCHCH])(EtCp)": {"spin": "doublet", "charges_e": ["Ni +0.19"], "dipole_D": 2.03, "symmetry_number": 1}, "HF": {"spin": "singlet", "reacting_bonds": ["F–H 0.93 Å, order 0.97"], "charges_e": ["F -0.22"], "dipole_D": 1.9, "symmetry_number": 1}}, "reaction_enthalpy_at_298_K_kJ_mol": {"ωB97M-V": -130.1, "PW6B95-D3(BJ)": -139.4, "PBE0-D3(BJ)": -142.8, "r²SCAN-D4": -186.0, "range": "55.9 kJ/mol, 37% of their mean size", "signs": "agree"}, "of_which_zero_point_kJ_mol": -7.6, "reaction_entropy_at_298_K_J_mol_K": -6.5, "ωB97M-V_reaction_free_energy_at_1_bar_kJ_mol": {"100 °C": -128.1, "200 °C": -128.1, "300 °C": -128.2, "400 °C": -128.4}, "paths": [{"whole_spin": "doublet", "tries": 224, "path": "The lowest that one search found. A lower one may exist.", "another_search": "Those tries were in two searches, of which the other gave a path that DFT didn't confirm whole.", "stages": [{"saddle_between": "the reactants' complex and the products' complex, by descents on the potential, whose saddle is like this one", "imaginary_mode_cm-1": "1127i", "enthalpy_over_the_free_reactants_at_298_K_kJ_mol": {"ωB97M-V": -87.5, "PW6B95-D3(BJ)": -89.6, "PBE0-D3(BJ)": -101.7, "r²SCAN-D4": -146.3, "range": "58.8 kJ/mol, 55% of their mean size", "signs": "agree"}, "of_which_zero_point_kJ_mol": -6.6, "entropy_at_298_K_J_mol_K": -160.5, "parting": ["C–H 1.40 Å, order 0.41"], "forming": ["F–H 1.18 Å, order 0.45"], "other_bonds_between_the_two": ["Ni–F 2.14 Å, order 0.29"], "charge_on_the_first_reactants_atoms_e": 0.29, "spin_on_them": 0.93, "structure_Å": "Ni 0.00 0.00 0.00; C 3.76 -0.27 0.95; H 4.63 0.18 1.45; H 2.97 -0.44 1.70; H 4.07 -1.26 0.57; C 3.27 0.62 -0.19; H 3.06 1.64 0.18; H 4.06 0.74 -0.95; C 2.03 0.10 -0.88; C 1.11 0.89 -1.65; H 1.19 1.96 -1.83; C 0.10 0.04 -2.17; H -0.76 0.35 -2.76; C 0.30 -1.25 -1.63; H -0.31 -2.14 -1.81; C 1.52 -1.21 -0.84; H 1.93 -2.05 -0.28; C 0.21 1.36 1.68; H 1.29 1.36 1.46; H -0.88 1.34 0.81; H -0.06 2.43 1.79; C -0.09 0.54 2.93; H -1.12 0.75 3.29; H 0.59 0.77 3.77; C 0.00 -0.90 2.53; C 0.75 -1.94 2.99; H 1.41 -1.92 3.86; C 0.52 -3.11 2.12; H 0.96 -4.09 2.28; C -0.33 -2.76 1.12; H -0.72 -3.42 0.35; C -0.70 -1.33 1.29; H -1.76 -1.07 1.18; F -1.79 1.17 0.07"}], "lowest_complexes_found": [{"what": "the reactants' complex", "enthalpy_over_the_free_reactants_at_298_K_kJ_mol": {"ωB97M-V": -211.1, "PW6B95-D3(BJ)": -213.7, "PBE0-D3(BJ)": -216.2, "r²SCAN-D4": -261.6, "range": "50.5 kJ/mol, 22% of their mean size", "signs": "agree"}, "entropy_at_298_K_J_mol_K": -134.1, "parting": ["C–H 1.10 Å, order 0.97"], "forming": ["F–H 2.54 Å, order 0.00"], "other_bonds_between_the_two": ["Ni–F 1.78 Å, order 0.73"], "charge_on_the_first_reactants_atoms_e": 0.33, "spin_on_them": 0.95}]}], "rates": {"caution": "Some of these results are doubtful; see the notes after them.", "°C": [100, 200, 300, 400], "log10_rate_constant_cm3_per_molecule_and_s": {"ωB97M-V": [-9.3, -9.2, -9.2, -9.2], "PW6B95-D3(BJ)": [-9.3, -9.2, -9.2, -9.2], "PBE0-D3(BJ)": [-9.3, -9.2, -9.2, -9.2], "r²SCAN-D4": [-9.3, -9.2, -9.2, -9.2], "range": [0.0, 0.0, 0.0, 0.0]}, "ωB97M-V_log10_chance_per_collision": [0.0, 0.0, 0.0, 0.0], "ωB97M-V_limited_at_300_°C_by": "the reactants' meeting, so this is only a ceiling, and the need to line up can make the real rate far lower", "ωB97M-V_tunnelling_factor_at_the_highest_saddle": [1.0, 1.0, 1.0, 1.0], "notes_on_the_results": {"caution": ["The other search's path has no rate, and may lie lower."]}}, "doubts": ["Some of these results are doubtful; see the notes after them."], "notes_on_the_results": {"doubts": ["Its highest saddle lies below the free reactants in electronic energy, where transition-state theory overstates the rate. No barrier was sought on the way into the complex before it.", "The other search's path has no rate, and may lie lower."]}, "run_times": ["search over shapes, conformers and spins, with the learned potential OrbMol-v2, 2 runs (32 to 33 atoms): 312 to 515 s each on 16 vCPUs (AMD EPYC).", "ωB97X-D3(BJ) relaxations and vibrations, and single points in four functionals, in PySCF, 2 runs (32 to 33 atoms): 8,956 to 10,447 s each on 16 vCPUs (AMD EPYC, Intel Xeon).", "ωB97X-D3(BJ) relaxations and vibrations, and single points in four functionals, in PySCF, 2 runs (1 to 2 atoms): 7 to 10 s each on 4 vCPUs (AMD EPYC, Intel Xeon).", "search over shapes, conformers and spins, with the learned potential OrbMol-v2 (2 atoms): 12 s on 4 vCPUs (AMD EPYC).", "search for a reaction's path, with the learned potential OrbMol-v2, 2 runs (34 atoms): 2,972 to 3,670 s each on 16 vCPUs (AMD EPYC).", "a saddle search in PySCF, with no result as it passed its time limit: 60,004 s on 16 vCPUs (AMD EPYC).", "a saddle search in PySCF, with no result as it passed its time limit: 60,004 s on 32 vCPUs (AMD EPYC).", "ωB97X-D3(BJ) relaxation of a complex, its vibrations, and single points in four functionals, in PySCF, 2 runs (34 atoms): 18,999 to 20,779 s each on 16 vCPUs (AMD EPYC).", "ωB97X-D3(BJ) saddle search and vibrations, and single points in four functionals, in PySCF (34 atoms): 9,921 s on 16 vCPUs (AMD EPYC)."]}